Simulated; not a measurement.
{"series": "Single impacts of Ne on fluorinated monoclinic HfO₂(-111), with 18.3 F per nm², along the normal, aimed at a point 0.1 Å from the highest Hf atom", "what_changes": "the impact's energy", "about": "These values are gathered from the members' own records, and the series may have further members that aren't given here. A pair of members is compared in the methods that have both. The methods disagree on it if two put it in opposite orders, each by more than any stated margin, and it's otherwise too close to tell if one is within that margin. Signs are counted likewise. A percentage is null where the mean size is within the margin. Agreement between methods doesn't show that they're right.", "quantities": [{"quantity": "the share of its energy that the projectile takes away, in %", "methods_and_checks": ["Each value is from one trajectory of a neutral atom into a slab at rest, by Born–Oppenheimer dynamics in VASP in the functional that is named. It hasn't been checked against measurements. The periodic cells are small, which can change what leaves and the damage. Such cells were tested against much larger ones with Ar, on a learned potential. Where either cell lost an atom off its top, both lost as many in about 70%. The counts of broken bonds differed by 28% of their mean. Bonds are judged by distance."], "members": [{"member": "25 eV", "note": "In r²SCAN: The Ne is reflected, and keeps 4.60 eV (18.4% of its energy). Nothing else leaves within 205 fs. Once relaxed, atoms of the slab that have moved by over 1 Å: 5 F (the deepest began 0.7 Å beneath the host's top), of which 1 took a like atom's place. The furthest move is 2.63 Å. Bonds between its remaining atoms that are broken: 4 Hf–O and 4 Hf–F. New ones: 7 Hf–F and 1 Hf–O (2.10 to 2.56 Å).", "r²SCAN": 18.4}, {"member": "50 eV", "note": "In r²SCAN: The Ne is reflected, and keeps 10.15 eV (20.3% of its energy). Knocked off the top: F. Once relaxed, atoms of the slab that have moved by over 1 Å: 2 F (the deepest began 0.7 Å beneath the host's top), of which 1 took a like atom's place. The furthest move is 2.56 Å. Bonds between its remaining atoms that are broken: 3 Hf–O and 2 Hf–F. New ones: 4 Hf–F and 2 Hf–O (2.13 to 2.72 Å).", "r²SCAN": 20.3}]}, {"quantity": "the projectile's greatest depth beneath the host's highest atom, in Å", "methods_and_checks": ["Each value is from one trajectory of a neutral atom into a slab at rest, by Born–Oppenheimer dynamics in VASP in the functional that is named. It hasn't been checked against measurements."], "members": [{"member": "25 eV", "r²SCAN": -1.74}, {"member": "50 eV", "r²SCAN": -1.35}]}, {"quantity": "the greatest kinetic energy of any of the slab's atoms, in eV", "methods_and_checks": ["Each value is from one trajectory of a neutral atom into a slab at rest, by Born–Oppenheimer dynamics in VASP in the functional that is named. It hasn't been checked against measurements."], "members": [{"member": "25 eV", "r²SCAN": 14.5}, {"member": "50 eV", "r²SCAN": 28.54}]}, {"quantity": "the potential energy at the step with the greatest force on the projectile, in eV", "methods_and_checks": ["Single points in VASP on structures from one r²SCAN trajectory for each member, counted from the slab at rest and the projectile far away. All the methods share those structures, and what an impact leaves is partly chance, so their agreement doesn't make a jump between members a trend. No such energy has been checked against a measurement."], "members": [{"member": "25 eV", "r²SCAN": 10.62, "r²SCAN+rVV10": 10.55, "PBEsol": 10.14, "RPBE": 10.92}, {"member": "50 eV", "r²SCAN": 19.84, "r²SCAN+rVV10": 19.75, "PBEsol": 18.89, "RPBE": 19.89, "HSE06": 19.74}], "agreement": {"margin": 0.2, "all methods": {"on_each_member's_sign": {"agree": 2, "disagree": 0}, "on_each_pair's_order": {"agree": 1, "disagree": 0}}, "r²SCAN+rVV10 against r²SCAN": {"on_each_member's_sign": {"agree": 2, "disagree": 0}, "on_each_pair's_order": {"agree": 1, "disagree": 0}, "mean_difference": -0.08, "mean_absolute_difference_as_percent_of_the_mean_size": 0.5, "mean_absolute_difference_in_changes_between_members_as_percent_of_their_mean_size": 0.2}, "PBEsol against r²SCAN": {"on_each_member's_sign": {"agree": 2, "disagree": 0}, "on_each_pair's_order": {"agree": 1, "disagree": 0}, "mean_difference": -0.715, "mean_absolute_difference_as_percent_of_the_mean_size": 4.7, "mean_absolute_difference_in_changes_between_members_as_percent_of_their_mean_size": 5.1}, "RPBE against r²SCAN": {"on_each_member's_sign": {"agree": 2, "disagree": 0}, "on_each_pair's_order": {"agree": 1, "disagree": 0}, "mean_difference": 0.175, "mean_absolute_difference_as_percent_of_the_mean_size": 1.1, "mean_absolute_difference_in_changes_between_members_as_percent_of_their_mean_size": 2.7}}}, {"quantity": "the lasting energy of the relaxed slab and of all that left it, in eV", "methods_and_checks": ["Single points in VASP on structures from one r²SCAN trajectory for each member, counted from the slab at rest and the projectile far away. All the methods share those structures, and what an impact leaves is partly chance, so their agreement doesn't make a jump between members a trend. No such energy has been checked against a measurement. The periodic cells are small, which can change what leaves and the damage. Such cells were tested against much larger ones with Ar, on a learned potential. Where either cell lost an atom off its top, both lost as many in about 70%. The counts of broken bonds differed by 28% of their mean. Bonds are judged by distance."], "members": [{"member": "25 eV", "r²SCAN": 2.44, "r²SCAN+rVV10": 2.49, "PBEsol": 2.39, "RPBE": 1.99}, {"member": "50 eV", "r²SCAN": 8.17, "r²SCAN+rVV10": 8.31, "PBEsol": 8.38, "RPBE": 7.33}], "agreement": {"margin": 0.3, "all methods": {"on_each_member's_sign": {"agree": 2, "disagree": 0}, "on_each_pair's_order": {"agree": 1, "disagree": 0}}, "r²SCAN+rVV10 against r²SCAN": {"on_each_member's_sign": {"agree": 2, "disagree": 0}, "on_each_pair's_order": {"agree": 1, "disagree": 0}, "mean_difference": 0.095, "mean_absolute_difference_as_percent_of_the_mean_size": 1.8, "mean_absolute_difference_in_changes_between_members_as_percent_of_their_mean_size": 1.6}, "PBEsol against r²SCAN": {"on_each_member's_sign": {"agree": 2, "disagree": 0}, "on_each_pair's_order": {"agree": 1, "disagree": 0}, "mean_difference": 0.08, "mean_absolute_difference_as_percent_of_the_mean_size": 2.5, "mean_absolute_difference_in_changes_between_members_as_percent_of_their_mean_size": 4.5}, "RPBE against r²SCAN": {"on_each_member's_sign": {"agree": 2, "disagree": 0}, "on_each_pair's_order": {"agree": 1, "disagree": 0}, "mean_difference": -0.645, "mean_absolute_difference_as_percent_of_the_mean_size": 12.2, "mean_absolute_difference_in_changes_between_members_as_percent_of_their_mean_size": 6.8}}}]}